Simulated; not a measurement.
{"material": "HfO2 with Si on 12.5% of the cation sites, as a (001) film at -2% biaxial strain", "wanted": "its polar phase's reversal", "method": "Plane-wave PAW r²SCAN+rVV10 relaxations, in a cell of 96 sites, from starts that the learned potential PET-MAD proposed.", "no_result": "No stress-free polar phase was found for this composition, so there was no plane from which to strain a film.", "run_times": ["one phase's search with PET-MAD, and its r²SCAN+rVV10 relaxations, 10 runs (96 atoms): 308 to 1,415 s each on 4 vCPUs (AMD EPYC)."]}